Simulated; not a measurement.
{"property": "local vibrational modes of a defect", "host": "rutile SnO₂", "formula": "SnO2", "defect": "Al on a site of Sn paired with N on a site of O", "symbol": "Al_Sn–N_O", "charge": "+4", "space_group_of_the_host": "P4_2/mnm", "series": ["Local modes of N on a site of O paired with another defect, in rutile SnO₂", "Local modes of Al_Sn–N_O in rutile SnO₂, by charge", "Local modes of Al_Sn–N_O(+4) across hosts"], "method": "Every value is calculated by DFT, and not measured, in the plane-wave PAW program VASP 6.6.1, and is in the meta-GGA r²SCAN unless it's under another method's name. The cell has 72 sites, on the lattice of r²SCAN in our DFT code, with one mean-value k-point, a cutoff of 500 eV and the PAW files Al, N_GW_new, O_GW_new and Sn_d. Its charge has a uniform background, and its forces no correction for that. Each run began with a rough one in PBEsol, from neutral atoms, whose mismatch in charge can set off a BRMIX warning there. The form and spin that it starts from were the lowest at this charge in HSE06, in a search of many sites, shapes and spins in our DFT code, on an earlier build, in which this charge is stable for some Fermi levels. That leaves out states whose carrier spreads into the host's bands. Such a search misses a lower form in about 4% of cases. r²SCAN relaxed that start, and moved each light atom (N#2 and Al#1) by ±0.02 Å along three axes. The other force constants began as the perfect supercell's in r²SCAN, with guessed springs for new bonds. Those that a local mode needs were then calculated, by further moves along it, until at least 95% of it lay along calculated moves. That analysis is by our own code. To compare methods, the screened hybrid HSE06 and the GGAs PBEsol and RPBE were each set to relax the defect in that cell, and to move it there along the highest of those modes, up to three (only the highest of a degenerate set), allowing for a small change in their shape. All keep that one lattice. Each method's own would change its values. There is no dispersion term, spin–orbit coupling, temperature or zero-point expansion of the lattice.", "lab_check": "For modes of heavier atoms, r²SCAN passed a check against 45 measured lines in semiconductors, with none in an oxide. It found no mode for one. Its harmonic values of the rest were 2.0% off on average and 9% at worst, and its changes between defects in one host were 8% off, with the right sign in 269 of the 270 that were over 3%. HSE06 was about 2% off, and PBEsol and RPBE 3 to 4% too low. Over both H and heavier atoms, 45 isotope shifts were 4.6% off. Most of the measured lines were read in abstracts, reviews and tables, and no mode in a gap of the host's bands was among them.", "known_error": "In 95 defects in oxides, nitrides and other crystals with wide gaps, a cell of about twice this size changed local modes by 0.5% on average and 2.6% at most, but for one that relaxed otherwise. A 2×2×2 k-mesh changed those of about 120 defects by 0.2% on average and 3% at most. Harder PAW files at 950 eV changed 115 defects' modes by 0.5% on average and 7% at most. Moving every atom changed three defects' by at most 0.2%. A mode near a band's edge can count as local in one cell and not in another, and one can be missed if it's weakly localised, above all in a gap, or if it lies mostly on a displaced neighbour. Under 1,000 cm⁻¹ HSE06's values, which come from its forces, are now and then rough. ", "definitions": "A local mode here lies outside the perfect crystal's phonon bands (over 1% above their top, or in a gap and 2.5% clear of them), and has at least 30% of its kinetic energy on the light atoms and their neighbours. The defect's other atoms may have modes of their own, which are given apart, and only where they were calculated and lie over 2% above the bands. The point group is that of the atoms within about 3 Å of the defect, to 0.05 Å. Modes that it makes degenerate are given as one, at their mean, since the cell's shape and its k-points can split them, and can lower the point group too. Wavenumbers are harmonic unless they're called anharmonic, and are for each element's commonest isotope. Whether a mode shows in infrared absorption or Raman scattering isn't calculated. A light atom's force constants and own wavenumbers are with every other atom held, along its three principal axes, and aren't lines of a spectrum. Its quartiles are those of the wavenumbers among which its kinetic energy along that axis is shared once all atoms move. Inside the host's bands these are rough, since they rest mostly on the perfect crystal's force constants, and are no sharp lines. A small v is a vacancy.", "notes": ["The perfect host's force constants were calculated with the PAW file Sn_d_GW in place of Sn_d.", "The calculated moves show that the defect has a further mode above the host's bands. It has no value here, as it lies mostly on other atoms, or wasn't calculated in full."], "structure_in_r²SCAN": {"shape": "One Al lies between the sites, with 4 O at 1.72 to 1.85 Å. One N lies between the sites, with 2 O at 1.26 to 1.27 Å. A 3-fold site of O is empty, 3.15 Å from the Al and 1.97 Å from the N. A 6-fold site of Sn is empty, 1.55 Å from the Al and 1.31 Å from the N. The two empty sites are 2.07 Å apart. Those two atoms are 2.85 Å apart.", "point_group": "C1", "atoms_Å": {"Al#1": "0.000 0.000 0.000", "N#2": "0.353 -2.821 -0.160", "O#3": "-0.899 -2.959 -0.149", "O#4": "0.858 -2.690 -1.322", "O#5": "1.723 -0.052 -0.008", "O#6": "-0.681 -0.518 -1.552", "O#7": "-0.646 -0.592 1.540", "O#8": "-1.015 1.550 0.011", "O#9": "3.595 1.775 -0.020"}, "largest_force_left_eV/Å": 0.008}, "electrons_in_r²SCAN": {"net_spin_μB": 0, "least_gap_within_one_spin_at_the_k_point_eV": 2.26, "energies_of_other_net_spins_above_it_unrelaxed_eV": {"2 μB": 2.05}}, "top_of_the_host's_phonon_bands_in_r²SCAN": "774 cm⁻¹, from the force constants of a perfect cell of 120 sites. Those lack the long-range field of the longest longitudinal optical waves, which may lie higher, or in a gap. Without that field a gap among the optical bands can also close, and a mode in it then isn't listed.", "local_modes": [{"r²SCAN_wavenumber_cm⁻¹": 1275, "degeneracy": 1, "lies": "65% above the host's phonon bands", "shares_of_its_kinetic_energy": {"N#2": 0.51, "O#3": 0.34, "O#4": 0.14}, "moves_for_a_longest_of_1": {"N#2": "0.75 0.06 0.66", "O#3": "-0.75 -0.09 -0.12", "O#4": "0.09 0.06 -0.49"}, "changes_of_bonds_with_those_moves": {"N#2–O#3": 1.49, "N#2–O#4": 0.78}, "direction_of_N#2's_move": "49° from the c axis", "isotopes_in_r²SCAN": [{"change": "¹⁵N in place of ¹⁴N at N#2", "wavenumber_cm⁻¹": 1253, "shift_cm⁻¹": -21.8}, {"change": "¹⁸O in place of ¹⁶O at O#3", "wavenumber_cm⁻¹": 1252, "shift_cm⁻¹": -23.0}], "by_method_cm⁻¹": {"r²SCAN": 1275, "HSE06": 1376, "PBEsol": 1242, "RPBE": 1228}, "methods'_range_as_%_of_their_mean": 11.6}, {"r²SCAN_wavenumber_cm⁻¹": 1157, "degeneracy": 1, "lies": "49% above the host's phonon bands", "motion": "N#2 moves to and fro between O#3 and O#4, lengthening one distance as it shortens the other: an asymmetric stretch.", "shares_of_its_kinetic_energy": {"N#2": 0.66, "O#4": 0.24, "O#3": 0.08}, "moves_for_a_longest_of_1": {"N#2": "-0.68 -0.12 0.72", "O#3": "0.33 0.03 -0.05", "O#4": "0.17 0.07 -0.53"}, "changes_of_bonds_with_those_moves": {"N#2–O#3": -1.03, "N#2–O#4": 1.5}, "direction_of_N#2's_move": "44° from the c axis", "isotopes_in_r²SCAN": [{"change": "¹⁵N in place of ¹⁴N at N#2", "wavenumber_cm⁻¹": 1131, "shift_cm⁻¹": -25.6}, {"change": "¹⁸O in place of ¹⁶O at O#4", "wavenumber_cm⁻¹": 1140, "shift_cm⁻¹": -16.6}], "by_method_cm⁻¹": {"r²SCAN": 1157, "HSE06": 1276, "PBEsol": 1158, "RPBE": 1128}, "methods'_range_as_%_of_their_mean": 12.5}, {"r²SCAN_wavenumber_cm⁻¹": 862, "degeneracy": 1, "lies": "11% above the host's phonon bands", "motion": "It mainly stretches O#5–Al#1.", "shares_of_its_kinetic_energy": {"O#5": 0.56, "Al#1": 0.29, "O#9": 0.07}, "moves_for_a_longest_of_1": {"Al#1": "-0.56 0.01 0.00", "O#5": "0.99 0.13 -0.01", "O#6": "0.03 0.04 0.09", "O#7": "0.03 0.03 -0.08", "O#8": "0.06 -0.05 0.00", "O#9": "-0.24 -0.26 0.00"}, "changes_of_bonds_with_those_moves": {"Al#1–O#5": 1.55, "Al#1–O#7": -0.29, "Al#1–O#6": -0.31, "Al#1–O#8": -0.39}, "direction_of_Al#1's_move": "90° from the c axis", "isotopes_in_r²SCAN": [{"change": "¹⁸O in place of ¹⁶O at O#5", "wavenumber_cm⁻¹": 837, "shift_cm⁻¹": -25.6}], "by_method_cm⁻¹": {"r²SCAN": 862, "HSE06": 859, "PBEsol": 834, "RPBE": 835}, "methods'_range_as_%_of_their_mean": 3.4}, {"r²SCAN_wavenumber_cm⁻¹": 821, "degeneracy": 1, "lies": "6% above the host's phonon bands", "shares_of_its_kinetic_energy": {"O#4": 0.42, "O#3": 0.42, "N#2": 0.15}, "moves_for_a_longest_of_1": {"Al#1": "0.01 0.00 -0.05", "N#2": "-0.41 0.03 -0.48", "O#3": "-0.57 -0.13 0.80", "O#4": "0.97 -0.03 -0.26", "O#6": "-0.01 0.07 0.05", "O#7": "0.00 -0.03 0.06"}, "changes_of_bonds_with_those_moves": {"N#2–O#3": 0.19, "N#2–O#4": 0.34, "Al#1–O#7": 0.11}, "isotopes_in_r²SCAN": [{"change": "¹⁵N in place of ¹⁴N at N#2", "wavenumber_cm⁻¹": 816, "shift_cm⁻¹": -4.2}]}, {"r²SCAN_wavenumber_cm⁻¹": 793, "degeneracy": 1, "lies": "2% above the host's phonon bands, but so near them that the longest longitudinal optical waves, which the cell lacks, may reach it", "shares_of_its_kinetic_energy": {"O#7": 0.35, "Al#1": 0.25, "O#6": 0.21}, "moves_for_a_longest_of_1": {"Al#1": "0.01 0.03 -0.65", "N#2": "0.01 0.01 0.09", "O#3": "0.06 0.01 -0.08", "O#4": "-0.07 -0.02 0.01", "O#6": "0.10 0.30 0.71", "O#7": "-0.10 -0.40 0.91"}, "changes_of_bonds_with_those_moves": {"Al#1–O#7": 1.54, "Al#1–O#6": -1.3}, "direction_of_Al#1's_move": "3° from the c axis"}, {"r²SCAN_wavenumber_cm⁻¹": 415, "degeneracy": 1, "lies": "in the gap between the host's phonon bands, from 390 to 452 cm⁻¹", "shares_of_its_kinetic_energy": {"O#5": 0.17, "N#2": 0.16, "O#8": 0.14, "O#6": 0.13, "O#4": 0.12, "O#3": 0.06, "Al#1": 0.05}, "moves_for_a_longest_of_1": {"Al#1": "-0.41 0.04 -0.03", "N#2": "0.20 -0.96 -0.18", "O#3": "0.05 0.30 0.46", "O#4": "-0.39 0.64 -0.30", "O#5": "-0.27 -0.91 -0.19", "O#6": "-0.74 0.38 -0.10", "O#7": "0.04 0.10 0.20", "O#8": "-0.23 0.31 0.79", "O#9": "-0.09 -0.11 -0.02"}, "changes_of_bonds_with_those_moves": {"Al#1–O#5": 0.17, "Al#1–O#8": 0.13}, "isotopes_in_r²SCAN": [{"change": "¹⁵N in place of ¹⁴N at N#2", "wavenumber_cm⁻¹": 413, "shift_cm⁻¹": -2.3}]}], "light_atoms_in_r²SCAN": [{"atom": "N#2", "neighbours_Å": {"O#3": 1.26, "O#4": 1.274}, "angle_between_them_°": 114, "principal_axes": [{"axis": "0.90 0.08 0.42", "force_constant_eV/Å²": 49.5, "own_wavenumber_cm⁻¹": 981, "quartiles_cm⁻¹": [290, 1160, 1280]}, {"axis": "-0.41 -0.09 0.91", "force_constant_eV/Å²": 46.2, "own_wavenumber_cm⁻¹": 947, "quartiles_cm⁻¹": [190, 1160, 1160]}, {"axis": "0.11 -0.99 -0.05", "force_constant_eV/Å²": 6.47, "own_wavenumber_cm⁻¹": 354, "quartiles_cm⁻¹": [280, 350, 420]}]}, {"atom": "Al#1", "neighbours_Å": {"O#5": 1.724, "O#7": 1.772, "O#6": 1.772, "O#8": 1.853}, "principal_axes": [{"axis": "-1.00 0.09 0.01", "force_constant_eV/Å²": 35.8, "own_wavenumber_cm⁻¹": 601, "quartiles_cm⁻¹": [320, 540, 860]}, {"axis": "0.01 -0.02 1.00", "force_constant_eV/Å²": 28.7, "own_wavenumber_cm⁻¹": 538, "quartiles_cm⁻¹": [370, 400, 790]}, {"axis": "0.09 1.00 0.02", "force_constant_eV/Å²": 14.5, "own_wavenumber_cm⁻¹": 382, "quartiles_cm⁻¹": [190, 300, 510]}]}], "bonds_by_method_Å": {"mean from N#2 to O#3 and O#4": {"r²SCAN": 1.267, "HSE06": 1.25, "PBEsol": 1.271, "RPBE": 1.278}, "mean from Al#1 to O#5, O#7 and O#6": {"r²SCAN": 1.756, "HSE06": 1.759, "PBEsol": 1.764, "RPBE": 1.765}}, "host_crystal": {"primitive_cell_Å": ["0.0000 0.0000 3.2007", "4.7596 0.0000 0.0000", "0.0000 4.7596 0.0000"], "supercell_matrices": {"72 sites": [[-3, 0, 0], [1, -2, 0], [0, 1, 2]]}}, "run_times": ["r²SCAN relaxation, force constants and local modes, in VASP, in the small cell (72 atoms): 6,177 s on 16 vCPUs (AMD EPYC).", "HSE06 relaxation and displacements, in VASP, in the small cell (72 atoms): 2,602 s on 32 vCPUs (AMD EPYC).", "PBEsol relaxation and displacements, in VASP, in the small cell (72 atoms): 477 s on 16 vCPUs (AMD EPYC).", "RPBE relaxation and displacements, in VASP, in the small cell (72 atoms): 934 s on 16 vCPUs (Intel Xeon).", "r²SCAN single point at another spin, in VASP, in the small cell (72 atoms): 143 s on 16 vCPUs (AMD EPYC)."]}